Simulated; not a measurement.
{"material": "Pm-3m ZrIr₃(110) on Ia-3 Gd₂O₃(110)", "family": "metals on semiconductors and insulators", "design": {"substrate": "Gd2O3", "film": "ZrIr3", "fit": 1}, "method": "One abrupt interface between two stoichiometric slabs in vacuum, at 0 K, with the film strained to the substrate. Indices are on the axes of each space group's standard setting. Each crystal was relaxed beforehand in r²SCAN+rVV10 in VASP. The learned potential PET-MAD ranked its faces and endings, and with D3 chose the arrangement, and but for magnetic metals and some other magnets set the film's thinning and inner displacements and each slab's far face, which DFT holds as they are. r²SCAN+rVV10 in our DFT code (PAW, 480 eV, dipole correction) relaxed up to 6 Å on each side of the interface, and the same atoms of each slab alone, for up to three pairs of endings. The values are those of the pair with the highest work of separation less the cost of its two cuts, which is the potential's less what the bare slabs gain in DFT. Band edges are those of the unstrained bulk crystals in HSE06, plus any spin–orbit shift from r²SCAN in VASP, lined up by the atoms' potentials in each slab's middle, and followed to the interface along any field there.", "check_against_measurements": {"summary": "The barriers were compared with published measurements on 249 pairs, whatever face was measured and with a pair's two barriers related by its measured gap, and were 0.45 eV off for electrons and 0.53 for holes (root mean square), with the largest misses on wide gaps. Their differences between two substrates under one metal beat predicting none, though for electrons only narrowly without the gaps of over 5 eV, but those between two metals on one substrate didn't: they were 0.44 eV off against 0.38, though 70% of those measured at 0.2 eV or more had the right sign. The works were compared with those of 62 pairs, mostly from liquid drops on ceramics or glass and then raised by 28% (the median by which the solid metals' calculated surface energies exceed their liquids' measured surface tensions), and were 0.76 J/m² too high on average, most of all on nitrides, SiC and diamond, and their differences were worse than predicting none (1.04 against 0.54 J/m²). The dipole is unchecked. Where two metals' barriers were calculated to differ by 0.65 eV or more, the measured difference was typically a third of that, so a ranking of metals is the calculation's, and may not hold in real contacts. The 25 electron barriers that were calculated at 0.6 eV or less, with 1.5 eV or more for holes, were 0.5 eV too low on average. About a fifth of the library was added after this comparison: most of its magnets, ordered alloys and semimetals, every crystal of over 24 atoms, and those with Pr, Nd or a noble gas. Eleven electron barriers with those metals, seven of them Cr's, were then 0.77 eV off, or 0.43 without Cr on BN, which was 2.2 eV too low. Three more were stopped unfinished.", "properties": {"electron barrier": {"bar": "missed, with an error in a change of substrate of 0.63 eV, against a bar of 0.40 and 1.31 for predicting no change", "least_change_taken_as_resolved": "0.65 eV"}, "hole barrier": {"bar": "missed, with an error in a change of substrate of 0.80 eV, against a bar of 0.40 and 1.71 for predicting no change", "least_change_taken_as_resolved": "0.8 eV"}}, "failed": {"a barrier's change between two metals on one substrate": "an error of 0.44 eV, against a bar of 0.40 and 0.38 for predicting no change", "work of separation": "an error in a change of 1.04 J/m², against a bar of 0.45 and 0.54 for predicting no change"}}, "known_limit": "Against measurements of liquid metals on crystals with a gap, this method's works of separation did worse than predicting no change. They are those of ideal, clean faces, and can be many times the measured ones, above all on diamond, SiC and nitrides. Where our DFT code holds a lanthanide's 4f shell in the core, it uses pslibrary's PAW files with an added f projector. That projector was set by agreement with VASP, so a repeat in VASP isn't wholly independent.", "warnings": ["The 4f electrons of Gd are held in the core, as for a trivalent atom, by pslibrary's PAW files with an added f projector that was set by agreement with VASP.", "Only those faces of Gd₂O₃ that have small cells were tried, so it may have one of lower energy.", "Nothing tests how far the two crystals would react in time, or whether this interface could be grown. Other faces, endings or oxygen contents can give very different values."], "substrate": {"formula": "Gd2O3", "space_group": "Ia-3", "lattice_lengths_A": [10.717, 10.717, 10.717], "face": "(110)", "cells_in_the_ending": 1, "outer_planes_before_relaxing": "Gd₃O₃, GdO₃ at 0.4 Å, GdO₃ at 1.9 Å, Gd₃O₂ at 2.2 Å", "on_the_relaxed_bare_face": "each element's outermost atom lies at a depth of 0.0 Å for O and 0.0 Å for Gd", "hse06_gap_eV": 5.39, "r2scan_rvv10_gap_without_spin_orbit_coupling_eV": 4.34, "spin_orbit_coupling_included": true, "bare_ionisation_energy_eV": 5.69, "bare_electron_affinity_eV": 0.29}, "film": {"formula": "ZrIr3", "space_group": "Pm-3m", "lattice_lengths_A": [3.943, 3.943, 3.943], "face": "(110)", "cells_in_the_ending": 1, "outer_planes_before_relaxing": "Ir₂, ZrIr at 1.4 Å, Ir₂ at 2.8 Å", "on_the_relaxed_bare_face": "each element's outermost atom lies at a depth of 0.0 Å for Ir and 1.3 Å for Zr", "note": "The lattice lengths are the unstrained crystal's, and the bare levels the strained film's.", "bare_work_function_eV": 4.83}, "fit": "4 cells of ZrIr₃(110) on 1 of Gd₂O₃(110), with [1-1-2] along [1-1-1], in 81.2 Å² and 180 atoms; the film is strained by −3.9% and −3.9% in the plane and +2.8% along its normal", "values": {"electron_barrier_eV": 2.06, "hole_barrier_eV": 3.33, "work_of_separation_J_per_m2": 2.41, "shortest_distance_across_A": 2.02, "interface_dipole_eV": 2.47}, "standard_errors": {"work_of_separation_J_per_m2": 0.01, "electron_barrier_eV": 0.32, "hole_barrier_eV": 0.32, "interface_dipole_eV": 0.27, "shortest_distance_across_A": 0.04}, "definitions": {"electron_barrier_eV": "The substrate's conduction edge less the Fermi level.", "hole_barrier_eV": "The Fermi level less the substrate's valence edge.", "work_of_separation_J_per_m2": "The energy to part the interface into two relaxed slabs, with the film still strained.", "shortest_distance_across_A": "The shortest distance between an atom of the substrate and one of the film.", "interface_dipole_eV": "How far joining raises the film's levels against the substrate's, from where a common vacuum level puts them.", "standard_errors": "Rough allowances for tied endings, a field in a slab, charge in r²SCAN's bands or a semimetal's gap on the k-mesh. They aren't statistical, and leave out the method's own error."}, "search": ["the learned potential PET-MAD, with D3's dispersion, relaxed 32 placings of 4 pairs of endings, and has a work of separation of 2.53 J/m² for this one", "Gd₂O₃ ends, before relaxing and in one cell of its face, in Gd₃O₃, GdO₃ at 0.4 Å, GdO₃ at 1.9 Å, Gd₃O₂ at 2.2 Å", "ZrIr₃ ends, before relaxing and in one cell of its face, in Ir₂, ZrIr at 1.4 Å, Ir₂ at 2.8 Å", "the potential has no spin, and was given Y in place of Gd"], "other_endings": ["in the same DFT with ZrIr₃ ending in ZrIr, Ir₂ at 1.4 Å, ZrIr at 2.8 Å, which ranks 0.02 J/m² behind: electron barrier 1.46 eV, hole barrier 3.93 eV, dipole +2.09 eV and work of separation 2.41 J/m², with a bare work function of 3.85 eV for ZrIr₃ and Zr–O nearest across (its joined cell's furthest atom, of Ir, moved 0.48 Å)", "in the same DFT with Gd₂O₃ ending in GdO₃, Gd₃O₂ at 0.4 Å, O at 0.6 Å, Gd₃O₃ at 2.1 Å and ZrIr₃ ending in ZrIr, Ir₂ at 1.4 Å, ZrIr at 2.8 Å, which ranks 0.02 J/m² behind: electron barrier 1.43 eV, hole barrier 3.96 eV, dipole +1.92 eV and work of separation 2.40 J/m², with a bare ionisation energy of 5.90 eV for Gd₂O₃, a bare work function of 3.85 eV for ZrIr₃ and Zr–O nearest across (its joined cell's furthest atom, of Ir, moved 0.50 Å)", "another pair of endings ties with the first, in this ranking or in the potential's alone, so its values could have come first"], "bonding": "shortest distance across 2.02 Å (Ir–O, the film's atom first); contacts within 1.17 times their covalent radii and 0.7 Å of both atoms' shortest: Ir–O 7.4 per nm² at 2.02–2.14 Å, Ir–Gd 9.9 per nm² at 3.07–3.54 Å", "structure": {"cell_A": [[9.281, 0.0, 0.0], [-3.094, 8.75, 0.0], [0.0, 0.0, 46.08]], "symbols": "O Gd O O Gd Gd O O Gd O Gd O O O Gd Gd O O O Gd O Gd O O Gd Gd O O Gd O Gd O O O Gd Gd O O O Gd O Gd O O Gd Gd O O Gd O Gd O O O Gd Gd O O O Gd O Gd O O Gd Gd O O Gd O Gd O O O Gd Gd O O O Gd O Gd O O Gd Gd O O Gd O Gd O O O Gd Gd O O O Gd Zr Ir Ir Ir Zr Ir Ir Ir Zr Ir Ir Ir Zr Ir Ir Ir Zr Ir Ir Ir Zr Ir Ir Ir Zr Ir Ir Ir Zr Ir Ir Ir Zr Ir Ir Ir Zr Ir Ir Ir Zr Ir Ir Ir Zr Ir Ir Ir Zr Ir Ir Ir Zr Ir Ir Ir Zr Ir Ir Ir Zr Ir Ir Ir Zr Ir Ir Ir Zr Ir Ir Ir Zr Ir Ir Ir Zr Ir Ir Ir", "substrate_atoms": 100, "positions_from_the_learned_potential_A": [[0.88, 4.3, 7.13], [4.34, 0.21, 7.33], [3.85, 2.33, 7.2], [6.72, 5.98, 7.36], [1.56, 2.26, 7.51], [4.66, 6.6, 7.52], [2.48, 7.08, 7.41], [-0.64, 2.02, 7.7], [-1.24, 4.23, 7.67], [2.29, 0.02, 7.73], [1.75, 5.41, 8.83], [5.31, 7.93, 9.04], [5.32, 0.85, 9.11], [4.09, 5.29, 9.1], [4.47, 3.04, 9.21], [-1.75, 7.35, 9.12], [6.68, 3.42, 9.34], [2.13, 3.16, 9.41], [-0.47, 5.47, 9.35], [7.56, 1.28, 9.44], [-0.74, 8.64, 10.75], [4.43, 6.73, 10.88], [2.1, 6.54, 10.83], [-0.47, 2.34, 11.01], [-1.54, 4.38, 11.09], [4.63, 0.0, 11.1], [6.66, 6.42, 11.15], [4.1, 2.22, 11.32], [1.75, 2.04, 11.32], [6.93, 0.08, 11.41], [-1.35, 7.52, 12.69], [6.68, 3.27, 12.76], [4.1, 5.64, 12.77], [-0.49, 5.32, 12.86], [1.74, 5.74, 12.93], [7.93, 1.37, 12.93], [2.08, 3.5, 13.0], [0.86, 7.94, 13.08], [0.86, 0.82, 13.09], [4.45, 3.42, 13.16], [3.95, 8.74, 14.5], [7.54, 4.51, 14.58], [-2.35, 6.8, 14.6], [3.83, 1.87, 14.73], [4.64, 6.56, 14.82], [1.55, 2.19, 14.82], [-0.74, 2.5, 14.92], [2.35, 6.32, 15.05], [1.74, 8.61, 15.06], [5.33, 4.38, 15.14], [7.93, 0.96, 16.48], [2.24, 3.55, 16.55], [-0.86, 5.19, 16.56], [1.01, 0.88, 16.64], [-1.74, 7.38, 16.72], [4.45, 3.01, 16.72], [0.49, 7.81, 16.79], [5.18, 7.49, 16.87], [5.7, 1.11, 16.88], [1.35, 5.61, 16.95], [5.45, 4.3, 18.29], [1.35, 2.32, 18.37], [8.27, 2.14, 18.39], [2.6, 6.7, 18.52], [4.64, 0.0, 18.61], [-1.55, 4.38, 18.61], [3.58, 2.05, 18.7], [-2.08, 6.61, 18.84], [4.83, 6.43, 18.85], [0.74, 4.45, 18.93], [4.84, 3.14, 20.21], [0.48, 7.66, 20.32], [1.0, 1.25, 20.3], [5.71, 0.94, 20.41], [7.92, 1.35, 20.43], [1.75, 5.76, 20.45], [5.17, 7.88, 20.56], [7.05, 3.55, 20.61], [3.97, 5.19, 20.65], [-1.75, 7.8, 20.67], [0.89, 4.4, 22.03], [4.44, 0.13, 22.13], [3.83, 2.39, 22.07], [6.91, 6.28, 22.23], [1.56, 2.19, 22.3], [4.63, 6.54, 22.35], [2.37, 6.9, 22.42], [-0.69, 1.97, 22.5], [-1.33, 4.26, 22.51], [2.23, 0.03, 22.65], [1.7, 5.39, 23.96], [5.31, 7.85, 24.05], [5.42, 0.89, 24.03], [4.04, 5.23, 24.07], [4.46, 3.02, 24.13], [-1.74, 7.44, 24.12], [6.71, 3.39, 24.11], [2.14, 3.17, 24.19], [-0.53, 5.54, 24.18], [7.62, 1.19, 24.29], [3.02, 1.04, 38.95], [-1.62, 7.6, 38.85], [2.24, 3.22, 37.58], [0.7, 1.04, 37.58], [-1.62, 7.6, 36.09], [3.02, 1.04, 36.16], [0.7, 1.05, 34.67], [2.24, 3.22, 34.67], [3.02, 1.04, 33.25], [-1.62, 7.6, 33.25], [2.24, 3.23, 31.82], [0.7, 1.04, 31.82], [-1.63, 7.6, 30.39], [3.02, 1.04, 30.4], [0.68, 1.03, 28.99], [2.24, 3.22, 28.97], [3.02, 1.03, 27.59], [-1.62, 7.59, 27.49], [2.24, 3.22, 26.2], [0.75, 1.05, 26.21], [3.02, 7.6, 38.95], [1.47, 5.41, 38.85], [5.34, 1.03, 37.58], [0.7, 7.6, 37.58], [1.47, 5.41, 36.09], [3.02, 7.6, 36.16], [0.7, 7.61, 34.67], [5.33, 1.03, 34.67], [3.02, 7.6, 33.25], [1.47, 5.41, 33.25], [5.34, 1.04, 31.82], [0.7, 7.6, 31.82], [1.48, 5.41, 30.39], [3.03, 7.6, 30.39], [0.7, 7.59, 28.99], [5.34, 1.03, 28.94], [3.03, 7.59, 27.53], [1.5, 5.41, 27.47], [5.32, 1.01, 26.14], [0.7, 7.64, 26.21], [-0.07, 3.22, 38.95], [7.66, 1.04, 38.85], [-0.85, 5.41, 37.58], [6.89, 3.23, 37.58], [7.66, 1.04, 36.09], [-0.08, 3.23, 36.16], [6.89, 3.23, 34.67], [-0.85, 5.41, 34.67], [-0.08, 3.23, 33.25], [7.66, 1.04, 33.25], [-0.85, 5.42, 31.82], [6.88, 3.23, 31.82], [7.65, 1.04, 30.39], [-0.08, 3.23, 30.4], [6.88, 3.23, 28.95], [-0.84, 5.41, 28.96], [-0.09, 3.23, 27.56], [7.65, 1.06, 27.47], [-0.79, 5.45, 26.2], [6.86, 3.27, 26.16], [6.11, 5.41, 38.95], [4.56, 3.22, 38.85], [5.34, 7.6, 37.58], [3.79, 5.41, 37.58], [4.57, 3.23, 36.09], [6.11, 5.41, 36.16], [3.8, 5.42, 34.67], [5.33, 7.59, 34.67], [6.11, 5.41, 33.25], [4.56, 3.23, 33.25], [5.34, 7.6, 31.82], [3.79, 5.41, 31.82], [4.57, 3.22, 30.38], [6.11, 5.41, 30.38], [3.79, 5.41, 28.94], [5.33, 7.61, 28.94], [6.12, 5.43, 27.55], [4.56, 3.22, 27.48], [5.35, 7.64, 26.14], [3.83, 5.39, 26.12]], "relaxed_positions_A": [[0.88, 4.3, 7.13], [4.34, 0.21, 7.33], [3.85, 2.33, 7.2], [6.72, 5.98, 7.36], [1.56, 2.26, 7.51], [4.66, 6.6, 7.52], [2.48, 7.08, 7.41], [-0.64, 2.02, 7.7], [-1.24, 4.23, 7.67], [2.29, 0.02, 7.73], [1.75, 5.41, 8.83], [5.31, 7.93, 9.04], [5.32, 0.85, 9.11], [4.09, 5.29, 9.1], [4.47, 3.04, 9.21], [-1.75, 7.35, 9.12], [6.68, 3.42, 9.34], [2.13, 3.16, 9.41], [-0.47, 5.47, 9.35], [7.56, 1.28, 9.44], [-0.74, 8.64, 10.75], [4.43, 6.73, 10.88], [2.1, 6.54, 10.83], [-0.47, 2.34, 11.01], [-1.54, 4.38, 11.09], [4.63, 0.0, 11.1], [6.66, 6.42, 11.15], [4.1, 2.22, 11.32], [1.75, 2.04, 11.32], [6.93, 0.08, 11.41], [-1.35, 7.52, 12.69], [6.68, 3.27, 12.76], [4.1, 5.64, 12.77], [-0.49, 5.32, 12.86], [1.74, 5.74, 12.93], [7.93, 1.37, 12.93], [2.08, 3.5, 13.0], [0.86, 7.94, 13.08], [0.86, 0.82, 13.09], [4.45, 3.42, 13.16], [3.95, 8.74, 14.5], [7.54, 4.51, 14.58], [-2.35, 6.8, 14.6], [3.83, 1.87, 14.73], [4.64, 6.56, 14.82], [1.55, 2.19, 14.82], [-0.74, 2.5, 14.92], [2.35, 6.32, 15.05], [1.74, 8.61, 15.06], [5.33, 4.38, 15.14], [7.93, 0.96, 16.48], [2.24, 3.55, 16.55], [-0.86, 5.19, 16.56], [1.01, 0.88, 16.64], [-1.74, 7.38, 16.72], [4.45, 3.01, 16.72], [0.49, 7.81, 16.79], [5.18, 7.49, 16.87], [5.7, 1.11, 16.88], [1.35, 5.61, 16.95], [5.45, 4.3, 18.29], [1.35, 2.32, 18.37], [8.27, 2.14, 18.39], [2.6, 6.7, 18.52], [4.64, 0.0, 18.61], [-1.55, 4.38, 18.61], [3.58, 2.05, 18.7], [-2.08, 6.61, 18.84], [4.83, 6.43, 18.85], [0.74, 4.45, 18.93], [4.84, 3.13, 20.27], [0.5, 7.66, 20.36], [1.01, 1.26, 20.34], [5.7, 0.93, 20.44], [7.93, 1.36, 20.48], [1.75, 5.76, 20.51], [5.17, 7.87, 20.59], [7.05, 3.56, 20.64], [3.95, 5.18, 20.67], [-1.74, 7.8, 20.73], [0.87, 4.41, 22.12], [4.47, 0.13, 22.2], [3.86, 2.41, 22.18], [6.93, 6.3, 22.32], [1.57, 2.21, 22.37], [4.63, 6.52, 22.44], [2.36, 6.88, 22.5], [-0.71, 1.94, 22.58], [-1.36, 4.25, 22.62], [2.24, 0.03, 22.72], [1.7, 5.39, 24.1], [5.32, 7.82, 24.17], [5.42, 0.84, 24.15], [4.04, 5.21, 24.18], [4.44, 2.98, 24.32], [-1.72, 7.47, 24.26], [6.71, 3.37, 24.24], [2.09, 3.16, 24.32], [-0.57, 5.54, 24.31], [7.62, 1.17, 24.43], [3.01, 1.01, 39.11], [-1.63, 7.57, 39.02], [2.24, 3.19, 37.74], [0.69, 1.01, 37.74], [-1.63, 7.57, 36.26], [3.01, 1.01, 36.33], [0.7, 1.02, 34.84], [2.23, 3.19, 34.84], [3.01, 1.01, 33.42], [-1.63, 7.57, 33.42], [2.24, 3.2, 31.99], [0.69, 1.01, 31.99], [-1.63, 7.57, 30.54], [3.02, 1.01, 30.56], [0.68, 1.01, 29.14], [2.23, 3.19, 29.13], [3.01, 1.01, 27.73], [-1.64, 7.57, 27.65], [2.19, 3.18, 26.35], [0.72, 1.03, 26.36], [3.01, 7.57, 39.11], [1.46, 5.38, 39.02], [5.33, 1.0, 37.74], [0.69, 7.57, 37.74], [1.47, 5.38, 36.26], [3.01, 7.57, 36.33], [0.7, 7.58, 34.84], [5.33, 1.0, 34.84], [3.01, 7.57, 33.42], [1.46, 5.38, 33.42], [5.33, 1.01, 31.99], [0.69, 7.57, 31.99], [1.47, 5.38, 30.54], [3.02, 7.57, 30.54], [0.7, 7.56, 29.13], [5.33, 1.0, 29.1], [3.05, 7.55, 27.69], [1.51, 5.38, 27.63], [5.3, 0.93, 26.28], [0.7, 7.59, 26.38], [-0.08, 3.19, 39.11], [7.65, 1.01, 39.02], [-0.86, 5.38, 37.74], [6.88, 3.2, 37.74], [7.65, 1.01, 36.26], [-0.08, 3.2, 36.33], [6.88, 3.2, 34.84], [-0.86, 5.38, 34.84], [-0.08, 3.2, 33.42], [7.65, 1.01, 33.42], [-0.86, 5.39, 31.99], [6.88, 3.2, 31.99], [7.64, 1.01, 30.54], [-0.09, 3.21, 30.55], [6.86, 3.2, 29.1], [-0.86, 5.38, 29.11], [-0.11, 3.21, 27.72], [7.64, 1.04, 27.64], [-0.79, 5.4, 26.33], [6.83, 3.25, 26.29], [6.11, 5.38, 39.11], [4.56, 3.19, 39.02], [5.33, 7.57, 37.74], [3.79, 5.38, 37.74], [4.56, 3.2, 36.26], [6.11, 5.38, 36.33], [3.79, 5.39, 34.84], [5.33, 7.56, 34.84], [6.1, 5.38, 33.42], [4.56, 3.2, 33.42], [5.33, 7.57, 31.99], [3.78, 5.38, 31.99], [4.56, 3.2, 30.54], [6.11, 5.39, 30.54], [3.79, 5.38, 29.1], [5.33, 7.57, 29.09], [6.11, 5.4, 27.69], [4.54, 3.18, 27.64], [5.32, 7.62, 26.28], [3.84, 5.36, 26.25]], "largest_force_eV_per_A": 0.004}, "run_times": ["structure search with the learned potential PET-MAD and D3 (180 atoms): 378 s on 16 vCPUs (AMD EPYC).", "r²SCAN+rVV10 potentials and edges of a bulk crystal in our DFT code (40 atoms): 15 s on 16 vCPUs (AMD EPYC).", "HSE06 band edges of a bulk crystal in our DFT code (40 atoms): 206 s on 60 vCPUs (AMD EPYC).", "r²SCAN+rVV10 relaxation of a slab in our DFT code, 9 runs (100 to 180 atoms): 171 to 6,299 s each on 16 vCPUs (AMD EPYC, Intel Xeon).", "r²SCAN+rVV10 single point of a slab in our DFT code, 3 runs (180 atoms): 1,232 to 4,824 s each on 60 vCPUs (Intel Xeon).", "r²SCAN+rVV10 single point of a slab in our DFT code, 2 runs (100 atoms): 283 to 481 s each on 16 vCPUs (AMD EPYC, Intel Xeon).", "r²SCAN+rVV10 relaxation of a slab in our DFT code, 2 runs (80 atoms): 57 to 75 s each on 16 vCPUs (AMD EPYC, Intel Xeon).", "r²SCAN+rVV10 single point of a slab in our DFT code, 2 runs (80 atoms): 152 to 190 s each on 16 vCPUs (Intel Xeon)."]}